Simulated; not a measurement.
{"material": "P6₃/mmc InSe(0001) on P-3m1 CaI₂(0001)", "family": "junctions of semiconductors and insulators", "design": {"substrate": "CaI2", "film": "InSe", "fit": 1}, "method": "One abrupt interface between two stoichiometric slabs in vacuum, at 0 K, with the film strained to the substrate. Indices are on the axes of each space group's standard setting. Each crystal was relaxed beforehand in r²SCAN+rVV10 in VASP. The learned potential PET-MAD ranked its faces and endings, and with D3 chose the arrangement, and but for magnetic metals and some other magnets set the film's thinning and inner displacements and each slab's far face, which DFT holds as they are. r²SCAN+rVV10 in our DFT code (PAW, 480 eV, dipole correction) relaxed up to 6 Å on each side of the interface, and the same atoms of each slab alone, for up to three pairs of endings. The values are those of the pair with the highest work of separation less the cost of its two cuts, which is the potential's less what the bare slabs gain in DFT. Band edges are those of the unstrained bulk crystals in HSE06, plus any spin–orbit shift from r²SCAN in VASP, lined up by the atoms' potentials in each slab's middle, and followed to the interface along any field there.", "check_against_measurements": {"summary": "The valence offsets were compared with published measurements on 103 pairs, whatever face was measured, and the conduction offsets on 40, many of them derived from measured gaps. They were 0.91 and 0.93 eV off (root mean square). Half of the valence offsets were within 0.38 eV, but 19 missed by over 1 eV, and the worst by 3.9 eV. Sorted afterwards, those with a face that is said to be made neutral by a partly filled plane, or with a warning of a field, did no better than predicting no change, and those with a gap of over 6 eV were about 1.2 eV off. The work and the dipole are unchecked. About a fifth of the library was added after this comparison: most of its magnets, ordered alloys and semimetals, every crystal of over 24 atoms, and those with Pr, Nd or a noble gas.", "properties": {"valence offset": {"bar": "missed, with a mean error in a change of 0.92 eV, against a bar of 0.35 and 1.76 for predicting no change", "least_change_taken_as_resolved": "0.95 eV"}, "conduction offset": {"bar": "missed, with a mean error in a change of 0.70 eV, against a bar of 0.35 and 1.42 for predicting no change", "least_change_taken_as_resolved": "0.95 eV"}}}, "warnings": ["Nothing tests how far the two crystals would react in time, or whether this interface could be grown. Other faces, endings or oxygen contents can give very different values."], "substrate": {"formula": "CaI2", "space_group": "P-3m1", "lattice_lengths_A": [4.473, 4.473, 6.988], "face": "(0001)", "cells_in_the_ending": 1, "outer_planes_before_relaxing": "I, Ca at 1.8 Å", "on_the_relaxed_bare_face": "each element's outermost atom lies at a depth of 0.0 Å for I and 1.8 Å for Ca", "hse06_gap_eV": 4.28, "r2scan_rvv10_gap_without_spin_orbit_coupling_eV": 3.91, "spin_orbit_coupling_included": true, "bare_ionisation_energy_eV": 6.77, "bare_electron_affinity_eV": 2.49}, "film": {"formula": "InSe", "space_group": "P6_3/mmc", "lattice_lengths_A": [4.026, 4.026, 16.911], "face": "(0001)", "cells_in_the_ending": 1, "outer_planes_before_relaxing": "Se, In at 1.3 Å", "on_the_relaxed_bare_face": "each element's outermost atom lies at a depth of 0.0 Å for Se and 1.4 Å for In", "note": "The lattice lengths are the unstrained crystal's, and the bare levels the strained film's.", "hse06_gap_eV": 1.12, "r2scan_rvv10_gap_without_spin_orbit_coupling_eV": 0.81, "spin_orbit_coupling_included": true, "bare_ionisation_energy_eV": 5.63, "bare_electron_affinity_eV": 4.51}, "fit": "4 cells of InSe(0001) on 3 of CaI₂(0001), with [2-1-10] along [1-100], in 52.0 Å² and 75 atoms; the film is strained by −3.8% and −3.8% in the plane and +2.3% along its normal", "values": {"valence_offset_eV": 1.29, "conduction_offset_eV": -1.86, "work_of_separation_J_per_m2": 0.17, "shortest_distance_across_A": 3.83, "interface_dipole_eV": 0.15, "alignment": "straddling (type I), with the lower conduction edge in InSe and the higher valence edge in InSe"}, "standard_errors": {}, "definitions": {"valence_offset_eV": "The film's valence edge less the substrate's.", "conduction_offset_eV": "The film's conduction edge less the substrate's.", "work_of_separation_J_per_m2": "The energy to part the interface into two relaxed slabs, with the film still strained.", "shortest_distance_across_A": "The shortest distance between an atom of the substrate and one of the film.", "interface_dipole_eV": "How far joining raises the film's levels against the substrate's, from where a common vacuum level puts them."}, "search": ["the learned potential PET-MAD, with D3's dispersion, relaxed 32 placings, and has a work of separation of 0.18 J/m² for this one", "CaI₂ ends, before relaxing and in one cell of its face, in I, Ca at 1.8 Å", "InSe ends, before relaxing and in one cell of its face, in Se, In at 1.3 Å"], "other_endings": [], "bonding": "shortest distance across 3.83 Å (Se–I, the film's atom first); contacts within 1.17 times their covalent radii and 0.7 Å of both atoms' shortest: none", "structure": {"cell_A": [[0.0, 7.747, 0.0], [-6.709, -3.873, 0.0], [0.0, 0.0, 57.6]], "symbols": "I Ca I I Ca I I Ca I I Ca I I Ca I I Ca I I Ca I I Ca I I Ca I Se In In Se Se In In Se Se In In Se Se In In Se Se In In Se Se In In Se Se In In Se Se In In Se Se In In Se Se In In Se Se In In Se Se In In Se", "substrate_atoms": 27, "positions_from_the_learned_potential_A": [[-2.24, 1.29, 6.84], [-4.48, -0.0, 8.61], [-4.47, 2.58, 10.39], [-2.24, 1.29, 13.85], [-4.47, -0.0, 15.63], [-4.47, 2.58, 17.41], [-2.24, 1.27, 20.84], [-4.47, -0.0, 22.62], [-4.45, 2.6, 24.37], [-4.47, 5.16, 6.84], [-0.0, 7.74, 8.61], [-0.0, 2.58, 10.39], [-4.47, -2.58, 13.85], [0.0, 0.0, 15.63], [0.0, 2.58, 17.41], [-4.49, -2.58, 20.84], [-0.0, 7.74, 22.61], [-0.03, 2.59, 24.38], [-0.0, 5.16, 6.84], [-2.24, 3.87, 8.61], [-2.24, -1.29, 10.39], [-6.71, 1.29, 13.85], [-2.24, 3.87, 15.63], [-2.24, 6.46, 17.41], [-6.7, 1.29, 20.84], [-2.24, 3.87, 22.58], [-2.24, 6.43, 24.38], [-2.14, 0.1, 50.76], [-1.02, 5.91, 49.41], [-1.02, 5.91, 46.63], [-2.14, 0.1, 45.28], [-1.02, 5.91, 42.11], [-2.14, 0.1, 40.76], [-2.14, 0.1, 37.98], [-1.02, 5.91, 36.63], [-2.14, 0.1, 33.47], [-1.03, 5.91, 32.11], [-1.05, 5.9, 29.34], [-2.15, 0.11, 28.0], [-2.14, 3.97, 50.76], [-1.02, 2.04, 49.41], [-1.02, 2.04, 46.63], [-2.14, 3.98, 45.28], [-1.02, 2.04, 42.11], [-2.14, 3.98, 40.76], [-2.14, 3.97, 37.98], [-1.02, 2.04, 36.63], [-2.14, 3.97, 33.47], [-1.02, 2.04, 32.11], [-1.02, 2.05, 29.34], [-2.15, 3.97, 27.97], [-5.5, -1.84, 50.76], [-4.38, 3.97, 49.41], [-4.38, 3.98, 46.63], [-5.49, -1.83, 45.28], [-4.38, 3.98, 42.11], [-5.5, -1.83, 40.76], [-5.49, -1.84, 37.98], [-4.38, 3.97, 36.63], [-5.5, -1.84, 33.47], [-4.38, 3.97, 32.11], [-4.37, 3.95, 29.34], [-5.48, -1.85, 28.0], [-5.5, 2.03, 50.76], [-4.38, 0.1, 49.41], [-4.38, 0.1, 46.63], [-5.49, 2.04, 45.28], [-4.38, 0.1, 42.11], [-5.5, 2.04, 40.76], [-5.49, 2.04, 37.98], [-4.38, 0.1, 36.63], [-5.5, 2.03, 33.47], [-4.38, 0.1, 32.12], [-4.38, 0.09, 29.35], [-5.52, 2.02, 28.01]], "relaxed_positions_A": [[-2.24, 1.29, 6.84], [-4.48, -0.0, 8.61], [-4.47, 2.58, 10.39], [-2.24, 1.29, 13.85], [-4.47, 0.0, 15.63], [-4.47, 2.58, 17.41], [-2.24, 1.27, 20.84], [-4.47, -0.0, 22.62], [-4.45, 2.6, 24.37], [-4.47, 5.16, 6.84], [-0.0, 7.74, 8.61], [-0.0, 2.58, 10.39], [-4.47, -2.58, 13.85], [0.0, 0.0, 15.63], [0.0, 2.58, 17.41], [-4.49, -2.58, 20.84], [-0.0, 7.74, 22.61], [-0.03, 2.59, 24.38], [-0.0, 5.16, 6.84], [-2.24, 3.87, 8.61], [-2.24, -1.29, 10.39], [-6.71, 1.29, 13.85], [-2.24, 3.87, 15.63], [-2.24, 6.46, 17.41], [-6.7, 1.29, 20.84], [-2.24, 3.87, 22.58], [-2.24, 6.43, 24.38], [-2.14, 0.1, 50.76], [-1.02, 5.91, 49.41], [-1.02, 5.91, 46.63], [-2.14, 0.1, 45.28], [-1.02, 5.91, 42.11], [-2.14, 0.1, 40.76], [-2.14, 0.1, 37.98], [-1.02, 5.91, 36.63], [-2.14, 0.1, 33.47], [-1.03, 5.91, 32.11], [-1.05, 5.9, 29.34], [-2.15, 0.11, 28.0], [-2.14, 3.97, 50.76], [-1.02, 2.04, 49.41], [-1.02, 2.04, 46.63], [-2.14, 3.98, 45.28], [-1.02, 2.04, 42.11], [-2.14, 3.98, 40.76], [-2.14, 3.97, 37.98], [-1.02, 2.04, 36.63], [-2.14, 3.97, 33.47], [-1.02, 2.04, 32.11], [-1.02, 2.05, 29.34], [-2.15, 3.97, 27.97], [-5.5, -1.84, 50.76], [-4.38, 3.97, 49.41], [-4.38, 3.98, 46.63], [-5.49, -1.83, 45.28], [-4.38, 3.98, 42.11], [-5.5, -1.83, 40.76], [-5.49, -1.84, 37.98], [-4.38, 3.97, 36.63], [-5.5, -1.84, 33.47], [-4.38, 3.97, 32.11], [-4.37, 3.95, 29.34], [-5.48, -1.85, 28.0], [-5.5, 2.03, 50.76], [-4.38, 0.1, 49.41], [-4.38, 0.1, 46.63], [-5.49, 2.04, 45.28], [-4.38, 0.1, 42.11], [-5.5, 2.04, 40.76], [-5.49, 2.04, 37.98], [-4.38, 0.1, 36.63], [-5.5, 2.03, 33.47], [-4.38, 0.1, 32.12], [-4.38, 0.09, 29.35], [-5.52, 2.02, 28.01]], "largest_force_eV_per_A": 0.039}, "run_times": ["structure search with the learned potential PET-MAD and D3 (75 atoms): 82 s on 16 vCPUs (AMD EPYC).", "r²SCAN+rVV10 potentials and edges of a bulk crystal in our DFT code, 2 runs (3 to 8 atoms): 3 to 8 s each on 16 vCPUs (AMD EPYC, Intel Xeon).", "HSE06 band edges of a bulk crystal in our DFT code, 2 runs (3 to 8 atoms): 5 to 14 s each on 16 vCPUs (AMD EPYC, Intel Xeon).", "r²SCAN+rVV10 relaxation of a slab in our DFT code, 3 runs (27 to 75 atoms): 22 to 126 s each on 16 vCPUs (AMD EPYC).", "r²SCAN+rVV10 single point of a slab in our DFT code, 3 runs (27 to 75 atoms): 13 to 131 s each on 16 vCPUs (AMD EPYC)."]}